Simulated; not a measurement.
{"formula": "K2BaPa2O7", "space_group": "I4/mmm", "property": "effective masses", "method": {"name": "r²SCAN without spin–orbit coupling or phonons, as the bare bands' conductivity masses, averaged over each edge's carriers at 300 K", "program": "The DFT code and BoltzTraP2 26.3.1"}, "notes": ["A carrier's mass is the harmonic mean over directions.", "The distance to the next band is the least at one k-point, among the states within 0.1 eV of the edge.", "A density-of-states mass gives the effective density of states at 300 K, and can lie under the conductivity mass where a band isn't parabolic.", "Values are capped at 50 mₑ. A heavier mass is only rough, and the interpolation's noise can make it far too light.", "In reality an actinide's 5f bands are much changed by spin–orbit coupling and by correlation, which are left out, so the figures for any edge that is made of them are only a rough guide.", "Coordinates of k are in the reciprocal axes of the conventional cell.", "The remaining notes are on the crystal's structure and ground state.", "Few compounds of Pa have been made, so a missing competing phase is likelier than usual.", "Where empty 5f levels set the gap, that in r²SCAN can be far narrower than a hybrid functional's, and we haven't tested it against measurement.", "With spin–orbit coupling a gap in r²SCAN is usually too narrow, so it needn't be nearer the real one than the gap without."], "caution": "Some of these results are doubtful; see the notes after them.", "values": {"electron_mass_mₑ": 16, "electron_masses_by_direction_mₑ": {"in the ab plane": 11, "along c": "over 50"}, "electron_density_of_states_mass_mₑ": 12, "effective_density_of_conduction_states_at_300_K_per_cm3": 1.1e+21, "conduction_bottom_at": "Γ", "distance_to_the_next_conduction_band_eV": 0.0, "hole_mass_mₑ": 4.6, "hole_masses_by_direction_mₑ": {"in the ab plane": 3.5, "along c": 12}, "hole_density_of_states_mass_mₑ": 4.1, "effective_density_of_valence_states_at_300_K_per_cm3": 2.1e+20, "valence_top_at": "Γ", "distance_to_the_next_valence_band_eV": 0.11}, "structure": {"cell": {"a": 4.407, "c": 22.429}, "sites": [["K", "4e", 0, 0, 0.1946], ["Ba", "2a", 0, 0, 0], ["Pa", "4e", 0, 0, 0.4007], ["O", "2b", 0, 0, 0.5], ["O", "4e", 0, 0, 0.3111], ["O", "8g", 0, 0.5, 0.0884]], "relaxed_in": "r²SCAN", "starting_structure": "a guess, made by putting other elements into another crystal's structure, and relaxing or resizing it with learned potentials"}, "ground_state": {"method": "r²SCAN", "program": "dft", "energy_above_hull_meV_per_atom": 0, "magnetic_order": "none"}, "notes_on_the_results": {"notes": ["Electrons, whose edge lies at Γ: 10.8 mₑ in the ab plane and 1800 along c, with a harmonic mean of 16.2. Their density-of-states mass, with all bands and valleys, is 12.3 mₑ. At the edge's own wavevector, the next band lies 0.16 eV higher. Among the states within 0.1 eV of the edge, that vertical distance falls to zero.", "With spin–orbit coupling the conduction bottom is at the zone-boundary point k = (0.5, 0.5, 0), so the electrons' masses may differ from these."], "on_the_method": {"known_error": "We have no test on bands as narrow as its electrons' and holes', whose masses depend strongly on the functional, and whose real carriers often hop as small polarons."}}, "run_times": {"this_property": ["r²SCAN single point with band energies, 2 runs (12 atoms, 49 k-points): 15 s (bands at 35 k-points) and 20 s (bands at 23 k-points) on 4 vCPUs (Intel Xeon).", "r²SCAN single point with band energies, 4 runs (12 atoms, 49 k-points): from 5 s (bands at 113 k-points) to 56 s (bands at 320 k-points) on 16 vCPUs, summing to 83 s.", "BoltzTraP2, band interpolation and Boltzmann transport (12 atoms, 13 bands, 375 irreducible k-points): 15 s on 4 vCPUs (Intel Xeon).", "Together these used 25 vCPU-minutes."]}}